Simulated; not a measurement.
{"formula": "SrPd2P4", "space_group": "Fddd", "property": "pair of antisites", "of": {"defect": "Pd and Sr on each other's sites", "charge": 0}, "method": {"name": "r²SCAN supercell, relaxed in a fixed cell", "program": "dft", "known_error": "It wasn't checked against measurement; in our tests larger cells changed it by up to 0.52 eV, and may change it by more where the two atoms aren't neighbours or leave their sites."}, "notes": ["Two nearby atoms of unlike elements, from among Pd and Sr, were exchanged in a supercell of 56 atoms that repeats every 10.0 Å, and all atoms were relaxed in the fixed cell."], "values": {"energy_to_exchange_two_nearby_atoms_eV": 3.33}, "structure": {"origin_choice": 2, "cell": {"a": 5.365, "b": 9.989, "c": 19.783}, "sites": [["Sr", "8a", 0.125, 0.125, 0.125], ["Pd", "16g", 0.125, 0.125, 0.5073], ["P", "32h", 0.0554, 0.3217, 0.5725]], "relaxed_in": "r²SCAN", "starting_structure": "a guess, made by putting other elements into another crystal's structure, and relaxing or resizing it with learned potentials"}, "ground_state": {"method": "r²SCAN", "program": "dft", "energy_above_hull_meV_per_atom": 39, "magnetic_order": "none"}, "notes_on_the_results": {"notes": ["The cheapest pair that stays exchanged is Pd–Sr (5.51 Å), whose exchange takes 3.33 eV.", "The mean distance to the atoms that were nearest to each site goes from 2.39 to 3.04 Å with Sr on Pd's site (4 P, which end at 2.95 to 3.13 Å) and from 3.33 to 3.28 Å with Pd on Sr's site (4 Pd and 8 P, which end at 2.35 to 4.54 Å). Those atoms are each site's nearest before the swap, and needn't be so afterwards. The distances that shorten by 0.4 Å or more, to under 3.6 Å, are 2 Pd–Sr from 3.55 to 3.10 Å, 2 P–Pd from 3.22 to 2.36 Å, 2 P–Pd from 3.20 to 2.52 Å, 1 Pd–Pd from 3.55 to 2.80 Å, 1 Pd–Sr from 3.86 to 3.42 Å, 1 P–Sr from 3.92 to 3.21 Å and 10 more, which may include new bonds. In all, 1 Pd, 1 Sr and 2 P move by 0.8 to 1.2 Å.", "One Pd lies 7.1 Å away, about as far as the supercell reaches, yet its bond to one Pd, which is 5.4 Å from the defect, goes from 2.85 to 3.01 Å. So the distortion may be that of the defect and its copies together, and a lone one's may differ. A learned potential (PET-OMat) gave DFT its first guesses. It also pushed the atoms around this pair to look for other minima, and the lowest that it reached in that way led DFT to the form that counts. Also relaxed: Pd–Sr (5.51 Å) from its first guess, 0.19 eV higher; Pd–Sr (5.41 Å) from its first guess, 0.60 eV higher; Pd–Sr (5.41 Å) from a pushed guess, 0.75 eV higher. That comparison is only on the relaxation's coarser k-points. Pd–Sr (3.55 Å) and Pd–Sr (3.86 Å) don't count, since on relaxing one of the two atoms goes back to its own site. But the exchange of Pd–Sr (3.55 Å) then leaves another defect, with an atom of Pd 2.4 Å from the nearest Pd site. That takes only about 1.7 eV, on the relaxation's k-points and with no further check, so the crystal may disorder more easily than its swap suggests."]}, "run_times": {"this_property": ["The learned potential PET-OMat, relaxations of a supercell with an antisite pair, 2 runs (56 atoms, 2 defect positions): 44 to 50 s each on 16 vCPUs (AMD EPYC).", "r²SCAN relaxation in a fixed cell, 7 runs (56 atoms, 3×3×3 k-mesh): from 36 s (5 steps) to 8.2 min (25 steps) on 16 vCPUs, summing to 25 min.", "r²SCAN single point, 14 runs: from 69 s (56 atoms, 3×3×3 k-mesh, spin-polarised) to 7.4 min (56 atoms, 144 k-points) on 16 vCPUs (Intel Xeon), summing to 42 min.", "r²SCAN single point (14 atoms, 108 k-points): 23 s on 4 vCPUs (Intel Xeon).", "Together these used 18 vCPU-hours.", "Its runs, timed or not, include those on the perfect crystal."]}}